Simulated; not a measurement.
{"material": "Cmcm BaZnOS(010) on Fm-3m LaAs(100)", "family": "junctions of semiconductors and insulators", "design": {"substrate": "LaAs", "film": "BaZnOS", "fit": 1}, "method": "Our DFT code. r²SCAN+rVV10 with PAW at 480 eV and a dipole correction, on two stoichiometric slabs that meet at one interface, in vacuum. A metal's slab is about 12 Å thick, and another's about 18 to 22 Å, or less in the densest crystals. The learned potential PET-MAD, with D3, thins the strained film, relaxes each slab's far face, and searches the placings of a few stored endings. It moves a magnetic metal, and some other magnets, only as a whole, and those thin as a usual metal does. For up to three pairs of endings, DFT then relaxes up to 6 Å on each side of the interface, with the rest of the film rigid, and the same atoms of each slab alone. The values are those of the pair with the highest work of separation less the cost of its two cuts, which is the potential's less what the bare slabs gain in DFT. Band edges are the unstrained bulk crystals' in HSE06, plus spin–orbit shifts from r²SCAN in VASP where an element is as heavy as Cu (in a magnet, only with Se, Br, Te or I). They are lined up by the atoms' potentials in each slab's middle, and followed to the interface along any field there. Where a metal's carriers enter r²SCAN's own bands, they are read just behind the relaxed atoms. The crystals were relaxed once beforehand in VASP's r²SCAN+rVV10, and PET-MAD ranked their faces.", "check_against_measurements": {"summary": "The valence offsets were compared with published measurements on 103 pairs, whatever face was measured, and the conduction offsets on 40, many of them derived from measured gaps. They were 0.91 and 0.93 eV off (root mean square). Half of the valence offsets were within 0.38 eV, but 19 missed by over 1 eV, and the worst by 3.9 eV. Sorted afterwards, those with a face that is said to be made neutral by a partly filled plane, or with a warning of a field, did no better than predicting no change, and those with a gap of over 6 eV were about 1.2 eV off. The work and the dipole are unchecked. About a fifth of the library was added after this comparison: most of its magnets, ordered alloys and semimetals, every crystal of over 24 atoms, and those with Pr, Nd or a noble gas.", "properties": {"valence offset": {"bar": "missed, with a mean error in a change of 0.92 eV, against a bar of 0.35 and 1.76 for predicting no change", "least_change_taken_as_resolved": "0.95 eV"}, "conduction offset": {"bar": "missed, with a mean error in a change of 0.70 eV, against a bar of 0.35 and 1.42 for predicting no change", "least_change_taken_as_resolved": "0.95 eV"}}}, "known_limit": "Our DFT code often warns that a k-mesh, which is shifted off Γ, lacks the crystal's symmetry. For 107 bulk crystals with that warning, the HSE06 gaps were within 0.1 eV of VASP's. Its effect on the slabs is untested.", "no_result": "LaAs has no gap in HSE06 with spin–orbit coupling.", "run_times": ["structure search with the learned potential PET-MAD and D3 (136 atoms): 191 s on 16 vCPUs (AMD EPYC).", "r²SCAN+rVV10 potentials and edges of a bulk crystal in our DFT code, 2 runs (2 to 8 atoms): 5 to 7 s each on 16 vCPUs (AMD EPYC, Intel Xeon).", "HSE06 band edges of a bulk crystal in our DFT code, 2 runs (2 to 8 atoms): 5 to 10 s each on 16 vCPUs (AMD EPYC)."]}